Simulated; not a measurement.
{"series": "Adsorption of SiCl4 on layered materials", "what_changes": "the material", "about": "These values are gathered from the members' own records, and the series may have further members that aren't given here. A pair of members is compared in the methods that have both. The methods disagree on it if two put it in opposite orders, each by more than any stated margin, and it's otherwise too close to tell if one is within that margin. Signs are counted likewise. A percentage is null where the mean size is within the margin. Agreement between methods doesn't show that they're right.", "quantities": [{"quantity": "adsorption energy, in eV", "methods_and_checks": ["Plane-wave PAW DFT, with one adsorbate in a periodic slab's cell. A learned potential proposed the poses, r²SCAN+rVV10 relaxed the best, and the other functionals took its lowest structure, which they relaxed again on metals and left as it was elsewhere, so another form may be lower in them. Each value is for the lowest structure found in which the adsorbate stays whole, counted from the clean slab and the free adsorbate, and is negative for binding. A member that reacted in every start, or in effect in its lowest structure, is missing. Reactions weren't searched for and no barrier was calculated, so a member with no remark on a lower product may be only metastable too. Members can also differ in their cell, as each one's coverage shows, and unlike surfaces in their slab's thickness and in how fully they're ended."], "members": [{"member": "a free sheet of graphene", "note": "0.8 per nm²; no bond to the surface; its class is unchecked against measurements", "r²SCAN+rVV10": -0.38, "rev-vdW-DF2": -0.37, "RPBE-D3": -0.36}, {"member": "graphite(0001)", "note": "0.8 per nm²; no bond to the surface; its class is unchecked against measurements", "r²SCAN+rVV10": -0.43, "rev-vdW-DF2": -0.4, "RPBE-D3": -0.39}, {"member": "a free monolayer of h-BN", "note": "0.7 per nm²; no bond to the surface; its class is unchecked against measurements", "r²SCAN+rVV10": -0.36, "rev-vdW-DF2": -0.35, "RPBE-D3": -0.34, "HSE06-D3": -0.44, "ωB97M-V": -0.43}, {"member": "a free monolayer of MoS₂", "note": "0.7 per nm²; no bond to the surface; its class is unchecked against measurements", "r²SCAN+rVV10": -0.38, "rev-vdW-DF2": -0.37, "RPBE-D3": -0.42, "HSE06-D3": -0.62, "ωB97M-V": -0.47}, {"member": "a free monolayer of MoSe₂", "note": "0.7 per nm²; no bond to the surface; its class is unchecked against measurements", "r²SCAN+rVV10": -0.38, "rev-vdW-DF2": -0.35, "RPBE-D3": -0.44, "HSE06-D3": -0.64, "ωB97M-V": -0.47}, {"member": "a free monolayer of WS₂", "note": "0.7 per nm²; no bond to the surface; its class is unchecked against measurements", "r²SCAN+rVV10": -0.38, "rev-vdW-DF2": -0.37, "RPBE-D3": -0.44, "HSE06-D3": -0.65, "ωB97M-V": -0.48}, {"member": "a free monolayer of WSe₂", "note": "0.7 per nm²; no bond to the surface; its class is unchecked against measurements", "r²SCAN+rVV10": -0.38, "rev-vdW-DF2": -0.35, "RPBE-D3": -0.46, "HSE06-D3": -0.67, "ωB97M-V": -0.48}], "agreement": {"margin": 0.05, "all methods": {"on_each_member's_sign": {"agree": 7, "disagree": 0}, "on_each_pair's_order": {"agree": 0, "disagree": 0, "too_close_to_tell": 21}}, "rev-vdW-DF2 against r²SCAN+rVV10": {"on_each_member's_sign": {"agree": 7, "disagree": 0}, "on_each_pair's_order": {"agree": 0, "disagree": 0, "too_close_to_tell": 21}, "mean_difference": 0.0186, "mean_absolute_difference_as_percent_of_the_mean_size": 4.8, "mean_absolute_difference_in_changes_between_members_as_percent_of_their_mean_size": null}, "RPBE-D3 against r²SCAN+rVV10": {"on_each_member's_sign": {"agree": 7, "disagree": 0}, "on_each_pair's_order": {"agree": 0, "disagree": 0, "too_close_to_tell": 21}, "mean_difference": -0.0229, "mean_absolute_difference_as_percent_of_the_mean_size": 11.9, "mean_absolute_difference_in_changes_between_members_as_percent_of_their_mean_size": null}, "HSE06-D3 against r²SCAN+rVV10": {"on_each_member's_sign": {"agree": 5, "disagree": 0}, "on_each_pair's_order": {"agree": 0, "disagree": 0, "too_close_to_tell": 10}, "mean_difference": -0.228, "mean_absolute_difference_as_percent_of_the_mean_size": 60.6, "mean_absolute_difference_in_changes_between_members_as_percent_of_their_mean_size": null}, "ωB97M-V against r²SCAN+rVV10": {"on_each_member's_sign": {"agree": 5, "disagree": 0}, "on_each_pair's_order": {"agree": 0, "disagree": 0, "too_close_to_tell": 10}, "mean_difference": -0.09, "mean_absolute_difference_as_percent_of_the_mean_size": 23.9, "mean_absolute_difference_in_changes_between_members_as_percent_of_their_mean_size": null}}}]}